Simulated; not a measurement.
{"series": "The 180° wall on (010), with the tetragonal pattern kept and the polar layers in register, moving so that each oxygen stays within its own tetrahedron of cations, with a vacancy of O, with a charge of +1, at (0.25, 0.75, 0.25) of the non-polar parent's cell, in a supercell of 216 sites", "what_changes": "the crystal", "about": "These values are gathered from the members' own records, and the series may have further members that aren't given here. A pair of members is compared in the methods that have both. The methods disagree on it if two put it in opposite orders, each by more than any stated margin, and it's otherwise too close to tell if one is within that margin. Signs are counted likewise. A percentage is null where the mean size is within the margin. Agreement between methods doesn't show that they're right.", "quantities": [{"quantity": "the defect's binding energy to the wall, in eV", "methods_and_checks": ["Plane-wave PAW DFT at 0 K in the DFT code. The structures are r²SCAN+rVV10's, and the other methods are single points on those, scaled to their own lattices. No measured binding energy was found. In cells of 1.5 to 2.25 times the area, those of 54 cases in wurtzites changed on average by 7% of their mean size (one more took another form), three in PbTiO₃ by 27% and nine in HfO₂ by 23%."], "members": [{"member": "HfO₂", "r²SCAN+rVV10": 0.08, "r²SCAN": 0.074, "PBEsol": 0.065, "LDA": 0.067, "HSE06": 0.073}, {"member": "Hf₀.₅Zr₀.₅O₂ (ordered, in planes that alternate along c)", "note": "At 2 of its places the flat wall was no minimum, and all or part of it moved with no barrier. At its lowest place the wall is partway through a step. Holding it there costs more for a larger area, so the binding depends on the defects' spacing.", "r²SCAN+rVV10": 0.164, "r²SCAN": 0.119, "PBEsol": 0.125, "LDA": 0.196, "HSE06": 0.11}], "agreement": {"margin": 0.02, "all methods": {"on_each_member's_sign": {"agree": 2, "disagree": 0}, "on_each_pair's_order": {"agree": 1, "disagree": 0}}, "r²SCAN against r²SCAN+rVV10": {"on_each_member's_sign": {"agree": 2, "disagree": 0}, "on_each_pair's_order": {"agree": 1, "disagree": 0}, "mean_difference": -0.0255, "mean_absolute_difference_as_percent_of_the_mean_size": 20.9, "mean_absolute_difference_in_changes_between_members_as_percent_of_their_mean_size": 46.4}, "PBEsol against r²SCAN+rVV10": {"on_each_member's_sign": {"agree": 2, "disagree": 0}, "on_each_pair's_order": {"agree": 1, "disagree": 0}, "mean_difference": -0.027, "mean_absolute_difference_as_percent_of_the_mean_size": 22.1, "mean_absolute_difference_in_changes_between_members_as_percent_of_their_mean_size": 28.6}, "LDA against r²SCAN+rVV10": {"on_each_member's_sign": {"agree": 2, "disagree": 0}, "on_each_pair's_order": {"agree": 1, "disagree": 0}, "mean_difference": 0.0095, "mean_absolute_difference_as_percent_of_the_mean_size": 18.4, "mean_absolute_difference_in_changes_between_members_as_percent_of_their_mean_size": 53.6}, "HSE06 against r²SCAN+rVV10": {"on_each_member's_sign": {"agree": 2, "disagree": 0}, "on_each_pair's_order": {"agree": 1, "disagree": 0}, "mean_difference": -0.0305, "mean_absolute_difference_as_percent_of_the_mean_size": 25.0, "mean_absolute_difference_in_changes_between_members_as_percent_of_their_mean_size": 56.0}}}, {"quantity": "the highest climb to pass the defect, in the harder direction, less the clean wall's barrier, in eV", "methods_and_checks": ["Plane-wave PAW DFT at 0 K in the DFT code. The structures are r²SCAN+rVV10's, and the other methods are single points on those, scaled to their own lattices. These barriers are for a periodic cell, and none has been checked against a measurement. In AlN eight defects' effects on one changed by 100% of their mean size, on average, in a cell of twice the area."], "members": [{"member": "HfO₂", "note": "Band 2 passes a form that lies at least 5 meV below both its ends (23% of its height), which the values leave out. Switching carries the defect along, and a wall that leaves it behind wasn't calculated. The LDA's value may leave out a well halfway through the step.", "r²SCAN+rVV10": 0.087, "r²SCAN": 0.082, "PBEsol": 0.07, "LDA": 0.086, "HSE06": 0.082}, {"member": "Hf₀.₅Zr₀.₅O₂ (ordered, in planes that alternate along c)", "note": "At 2 of its places the flat wall was no minimum, and all or part of it moved with no barrier. At its lowest place the wall is partway through a step. Holding it there costs more for a larger area, so the binding depends on the defects' spacing. Switching carries the defect along, and a wall that leaves it behind wasn't calculated. The LDA's value may leave out a well halfway through the step.", "r²SCAN+rVV10": 0.207, "r²SCAN": 0.158, "PBEsol": 0.151, "LDA": 0.242, "HSE06": 0.136}], "agreement": {"margin": 0.02, "all methods": {"on_each_member's_sign": {"agree": 2, "disagree": 0}, "on_each_pair's_order": {"agree": 1, "disagree": 0}}, "r²SCAN against r²SCAN+rVV10": {"on_each_member's_sign": {"agree": 2, "disagree": 0}, "on_each_pair's_order": {"agree": 1, "disagree": 0}, "mean_difference": -0.027, "mean_absolute_difference_as_percent_of_the_mean_size": 18.4, "mean_absolute_difference_in_changes_between_members_as_percent_of_their_mean_size": 36.7}, "PBEsol against r²SCAN+rVV10": {"on_each_member's_sign": {"agree": 2, "disagree": 0}, "on_each_pair's_order": {"agree": 1, "disagree": 0}, "mean_difference": -0.0365, "mean_absolute_difference_as_percent_of_the_mean_size": 24.8, "mean_absolute_difference_in_changes_between_members_as_percent_of_their_mean_size": 32.5}, "LDA against r²SCAN+rVV10": {"on_each_member's_sign": {"agree": 2, "disagree": 0}, "on_each_pair's_order": {"agree": 1, "disagree": 0}, "mean_difference": 0.017, "mean_absolute_difference_as_percent_of_the_mean_size": 12.2, "mean_absolute_difference_in_changes_between_members_as_percent_of_their_mean_size": 30.0}, "HSE06 against r²SCAN+rVV10": {"on_each_member's_sign": {"agree": 2, "disagree": 0}, "on_each_pair's_order": {"agree": 1, "disagree": 0}, "mean_difference": -0.038, "mean_absolute_difference_as_percent_of_the_mean_size": 25.9, "mean_absolute_difference_in_changes_between_members_as_percent_of_their_mean_size": 55.0}}}]}